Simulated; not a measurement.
{"series": "Pairs of N on a site of O with a defect on a site of O in bixbyite Sc2O3, at the charge 0", "what_changes": "the partner", "about": "These values are gathered from the members' own records, and the series may have further members that aren't given here. A pair of members is compared in the methods that have both. The methods disagree on it if two put it in opposite orders, each by more than any stated margin, and it's otherwise too close to tell if one is within that margin. Signs are counted likewise. A percentage is null where the mean size is within the margin. Agreement between methods doesn't show that they're right.", "quantities": [{"quantity": "the relaxation volume, in Å³", "methods_and_checks": ["Plane-wave PAW DFT, from supercells' stresses, with each method on its own lattice. Against measurements, and as a share of their mean size, HSE06 missed the volumes of 12 dopants in Si, Ge, GaAs and diamond by 20% on average, the pressure shifts of 16 levels in Si, Ge, GaAs and InP by 19%, and the traceless dipoles of 6 defects in Si and diamond by 26%, with every clear sign right. Most of those levels' shifts are largely the band's own. No other host was checked, and so no oxide or nitride."], "members": [{"member": "F on a site of O", "HSE06": 3.5, "DD-r²SCAN": 3.3, "r²SCAN": 3.4}, {"member": "a vacancy of O", "HSE06": 2.7, "DD-r²SCAN": 2.7, "r²SCAN": 2.8}], "agreement": {"margin": 0.7, "all methods": {"on_each_member's_sign": {"agree": 2, "disagree": 0}, "on_each_pair's_order": {"agree": 0, "disagree": 0, "too_close_to_tell": 1}}, "DD-r²SCAN against HSE06": {"on_each_member's_sign": {"agree": 2, "disagree": 0}, "on_each_pair's_order": {"agree": 0, "disagree": 0, "too_close_to_tell": 1}, "mean_difference": -0.1, "mean_absolute_difference_as_percent_of_the_mean_size": 3.2, "mean_absolute_difference_in_changes_between_members_as_percent_of_their_mean_size": 25.0}, "r²SCAN against HSE06": {"on_each_member's_sign": {"agree": 2, "disagree": 0}, "on_each_pair's_order": {"agree": 0, "disagree": 0, "too_close_to_tell": 1}, "mean_difference": 0.0, "mean_absolute_difference_as_percent_of_the_mean_size": 3.2, "mean_absolute_difference_in_changes_between_members_as_percent_of_their_mean_size": 25.0}}}]}